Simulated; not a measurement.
{"series": "Mn at the Σ9 (114)[1-10] symmetric tilt boundary of fcc metals", "what_changes": "the host", "about": "These values are gathered from the members' own records, and the series may have further members that aren't given here. A pair of members is compared in the methods that have both. The methods disagree on it if two put it in opposite orders, each by more than any stated margin, and it's otherwise too close to tell if one is within that margin. Signs are counted likewise. A percentage is null where the mean size is within the margin. Agreement between methods doesn't show that they're right.", "quantities": [{"quantity": "segregation energy, in eV: the guest's lowest form at the boundary less its lowest in the bulk, so negative where it's bound", "methods_and_checks": ["r²SCAN relaxations, from a learned potential's search, with the other methods as single points on those structures, scaled to their own lattices. They're at 0 K, with one guest in a small periodic cell. In our tests on 14 cases in metals, twice the area moved the lowest segregation energy by 0.04 eV on average (6% of the mean size, and at most 0.20 eV), and the change in the work of separation by 0.05 eV on average (5% of the mean size, and at most 0.39 eV). Harder searches on other potentials found a form over 0.05 eV lower, in the bulk or at the boundary, in none of 40 random cases, and on the faces in 1 of 40. This sort missed its lab check, of segregation energies in metals. Differences between guests' enthalpies in one metal were off by 0.43 eV, or 139% of their measured size. The median of three of our higher-energy boundaries stood for a polycrystal. Ours is the lowest site's energy at 0 K, while a measurement is made hot, and averages over many sites."], "members": [{"member": "Cu", "r²SCAN": -0.29, "PBEsol": -0.19, "RPBE": -0.19}, {"member": "Rh", "r²SCAN": -0.34, "RPBE": -0.2}, {"member": "Ir", "r²SCAN": -0.34, "RPBE": -0.21}], "agreement": {"margin": 0.05, "RPBE against r²SCAN": {"on_each_member's_sign": {"agree": 3, "disagree": 0}, "on_each_pair's_order": {"agree": 0, "disagree": 0, "too_close_to_tell": 3}, "mean_difference": 0.123, "mean_absolute_difference_as_percent_of_the_mean_size": 38.1, "mean_absolute_difference_in_changes_between_members_as_percent_of_their_mean_size": null}}}, {"quantity": "change in the ideal work of separation, in eV for each guest, when the boundary is parted into two free faces, with the guest in its lowest form on or just under either face", "methods_and_checks": ["r²SCAN relaxations, from a learned potential's search, with the other methods as single points on those structures, scaled to their own lattices. They're at 0 K, with one guest in a small periodic cell. In our tests on 14 cases in metals, twice the area moved the lowest segregation energy by 0.04 eV on average (6% of the mean size, and at most 0.20 eV), and the change in the work of separation by 0.05 eV on average (5% of the mean size, and at most 0.39 eV). Harder searches on other potentials found a form over 0.05 eV lower, in the bulk or at the boundary, in none of 40 random cases, and on the faces in 1 of 40. This sort passed its lab check, of the sign of a guest's effect on cohesion in metals. Most of those measurements are loose, and the size of the change is unchecked."], "members": [{"member": "Cu", "r²SCAN": 0.06, "PBEsol": 0.2, "RPBE": 0.2}, {"member": "Rh", "r²SCAN": -0.12, "RPBE": 0.01}, {"member": "Ir", "r²SCAN": -0.3, "RPBE": -0.09}], "agreement": {"margin": 0.05, "RPBE against r²SCAN": {"on_each_member's_sign": {"agree": 2, "disagree": 0, "too_close_to_tell": 1}, "on_each_pair's_order": {"agree": 3, "disagree": 0}, "mean_difference": 0.16, "mean_absolute_difference_as_percent_of_the_mean_size": 100.0, "mean_absolute_difference_in_changes_between_members_as_percent_of_their_mean_size": 22.2}}}]}